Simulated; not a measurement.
{"material": "amorphous Ge₂₀Si₉S₇₁", "family": "chalcogenide glasses", "design": {"Ge": 20, "As": 0, "Sb": 0, "Si": 9, "Ga": 0, "chalcogens": {"S": 100}}, "nominal_atomic_percent": {"Ge": 20, "Si": 9, "S": 71.0}, "method": "One small cell of this glass, which a learned potential quenched from the melt. r²SCAN-D3 in the DFT code relaxed the atoms without spin, in a cell whose volume the potential had set, and HSE06 was run on the result. A gap lies between a cell's highest filled and lowest empty levels at Γ. The gap without tail states leaves about four orbitals per hundred atoms out of each band. The formation energy is from the elements' crystals, with no correction. The quench is many orders of magnitude faster than any real melt's, and the glass has no hydrogen or pores, so a deposited film may be denser or lighter. This composition may crystallise or unmix when it is really melted. In tests r²SCAN-D3 lowered the potential's resting cells by 20 to 75 meV/atom, so the potential's structures are approximate.", "check_against_measurements": "None of these values has been checked against measurements.", "atoms_in_the_cell": {"Ge": 16, "S": 57, "Si": 7}, "shows_crystalline_order": false, "formation_energy_ev_per_atom": -0.317, "r2scan_gap_ev": 0.009, "r2scan_gap_without_tail_states_ev": 2.604, "hse06_gap_ev": 0.016, "hse06_gap_without_tail_states_ev": 3.317, "relaxation": {"converged": true, "steps": 12, "energy_change_ev": -1.076, "largest_force_left_ev_per_angstrom": 0.043}, "structure_from_the_learned_potential": {"cubic_cell_side_angstrom": 13.634, "positions_angstrom": {"Ge": [[4.091, 3.114, 2.303], [3.095, 11.211, 10.913], [6.981, 1.289, 1.994], [1.845, 4.138, 10.686], [3.339, 12.445, 7.723], [12.26, 2.112, 0.667], [9.081, 9.428, 9.944], [3.857, 5.045, 5.084], [10.419, 9.188, 7.271], [6.543, 5.176, 9.024], [8.465, 10.166, 4.326], [8.705, 3.128, 9.698], [6.947, 4.413, 3.678], [1.264, 8.656, 5.065], [4.823, 9.938, 13.074], [3.392, 11.193, 4.546]], "S": [[7.89, 2.379, 0.242], [0.1, 8.531, 7.002], [3.657, 9.744, 1.459], [6.956, 8.746, 5.172], [9.072, 4.656, 11.28], [3.147, 2.766, 11.874], [6.175, 8.011, 3.386], [9.415, 9.066, 2.609], [8.259, 4.336, 7.901], [1.288, 11.889, 4.137], [7.741, 6.762, 0.497], [6.016, 5.181, 5.571], [0.285, 4.364, 12.244], [12.475, 3.936, 1.947], [11.058, 10.152, 9.193], [0.067, 1.648, 9.642], [4.671, 12.039, 12.242], [11.086, 2.53, 12.459], [3.908, 10.634, 8.88], [7.872, 12.832, 2.064], [2.627, 6.159, 10.149], [4.485, 12.663, 5.837], [1.198, 6.71, 3.891], [11.928, 7.766, 6.369], [3.351, 9.235, 5.604], [0.626, 1.212, 0.232], [3.543, 2.917, 4.465], [8.592, 8.181, 8.141], [3.173, 6.467, 3.451], [1.08, 3.256, 8.782], [10.23, 1.537, 9.418], [7.357, 12.133, 3.903], [4.77, 1.092, 1.621], [6.906, 10.198, 0.471], [0.31, 10.137, 3.659], [7.5, 2.25, 3.952], [2.225, 4.032, 1.438], [10.787, 0.67, 1.489], [4.523, 11.222, 2.58], [9.393, 8.536, 11.964], [3.556, 0.601, 9.051], [8.186, 12.429, 8.929], [5.669, 4.651, 1.879], [10.04, 10.819, 5.776], [4.826, 3.751, 8.897], [5.45, 6.958, 8.268], [7.475, 10.971, 10.197], [8.815, 5.664, 3.449], [13.057, 3.051, 3.595], [2.718, 9.381, 12.003], [7.066, 1.757, 10.349], [9.13, 13.16, 12.235], [1.232, 12.487, 11.048], [1.121, 12.605, 7.557], [5.818, 8.377, 11.692], [2.5, 5.495, 6.82], [7.228, 5.585, 11.133]], "Si": [[1.593, 3.037, 13.301], [3.827, 5.59, 8.477], [7.473, 8.549, 12.963], [1.501, 0.089, 9.354], [9.659, 1.268, 13.399], [8.045, 7.427, 2.494], [8.679, 0.366, 10.308]]}}, "structure_relaxed_by_dft": {"cubic_cell_side_angstrom": 13.634, "positions_angstrom": {"Ge": [[4.2, 3.14, 2.313], [2.867, 11.035, 10.833], [7.185, 1.397, 2.238], [1.794, 4.083, 10.577], [3.059, 12.269, 7.633], [12.528, 1.843, 0.668], [9.078, 9.537, 9.967], [3.772, 5.145, 5.0], [10.456, 9.298, 7.379], [6.457, 5.189, 9.021], [8.577, 10.236, 4.496], [8.681, 3.152, 9.779], [6.964, 4.571, 3.728], [1.032, 8.683, 4.836], [4.835, 10.029, 12.923], [3.225, 11.204, 4.375]], "S": [[8.294, 2.377, 0.571], [0.058, 8.782, 6.858], [3.56, 9.929, 1.254], [7.003, 8.839, 5.271], [9.071, 4.834, 11.193], [3.193, 2.645, 11.59], [6.29, 8.335, 3.387], [9.594, 9.143, 2.838], [8.128, 4.253, 7.914], [1.124, 11.868, 3.955], [7.952, 6.932, 0.622], [5.919, 5.474, 5.478], [0.422, 4.312, 12.331], [12.641, 3.509, 2.261], [11.06, 10.321, 9.269], [0.033, 1.535, 9.873], [4.59, 12.002, 11.881], [11.235, 2.493, 12.607], [3.438, 10.381, 8.737], [8.005, 12.937, 2.269], [2.465, 6.133, 10.063], [4.247, 12.598, 5.762], [1.042, 6.654, 3.816], [11.914, 7.75, 6.663], [3.109, 9.239, 5.401], [0.91, 1.058, 0.165], [3.518, 2.992, 4.442], [8.678, 8.22, 8.164], [3.026, 6.495, 3.338], [0.774, 3.144, 8.819], [10.146, 1.555, 9.382], [7.285, 12.068, 3.999], [4.993, 1.146, 1.736], [6.964, 10.413, 0.324], [0.396, 10.097, 3.203], [7.506, 2.444, 4.188], [2.56, 4.077, 1.136], [11.143, 0.253, 1.403], [4.556, 11.185, 2.533], [9.366, 8.504, 11.902], [3.422, 0.337, 9.053], [8.119, 12.539, 8.99], [5.724, 4.732, 1.904], [10.025, 11.004, 5.977], [4.73, 3.785, 8.732], [5.362, 7.021, 8.362], [7.386, 11.0, 10.141], [8.83, 5.806, 3.631], [0.186, 2.801, 3.635], [2.64, 9.245, 12.043], [7.104, 1.858, 10.68], [9.264, 13.104, 12.25], [0.975, 12.216, 10.937], [0.873, 12.69, 7.429], [5.755, 8.257, 11.853], [2.448, 5.643, 6.728], [7.069, 5.317, 11.205]], "Si": [[1.799, 2.906, 13.178], [3.736, 5.629, 8.422], [7.505, 8.642, 12.986], [1.337, 13.565, 9.333], [9.883, 1.102, 13.513], [8.136, 7.577, 2.615], [8.648, 0.406, 10.423]]}}, "run_times": ["a learned potential's quench at 0.5 K/ps in LAMMPS, 4 melts to a run, 4 runs (400 atoms): 6,517 to 7,037 s each on 4 vCPUs (AMD EPYC).", "a learned potential's quench of 6 small cells in LAMMPS (80 atoms): 290 s on 4 vCPUs (AMD EPYC).", "r²SCAN-D3 relaxation, 6 runs (79 to 82 atoms): 73 to 349 s each on 16 vCPUs (AMD EPYC, Intel Xeon).", "r²SCAN-D3 single point, 6 runs (79 to 82 atoms): 10 to 14 s each on 16 vCPUs (AMD EPYC).", "HSE06 single point (80 atoms): 345 s on 16 vCPUs (AMD EPYC).", "HSE06 single point, 5 runs (79 to 82 atoms): 28 to 53 s each on 16 vCPUs (AMD EPYC, Intel Xeon)."]}